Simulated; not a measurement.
{"series": "Selective deposition: RuO₄ [ruthenium tetroxide] on a layer of benzotriazole on each surface", "what_changes": "the surface", "about": "These values are gathered from the members' own records, and the series may have further members that aren't given here. A pair of members is compared in the methods that have both. The methods disagree on it if two put it in opposite orders, each by more than any stated margin, and it's otherwise too close to tell if one is within that margin. Signs are counted likewise. A percentage is null where the mean size is within the margin. Agreement between methods doesn't show that they're right.", "quantities": [{"quantity": "the whole precursor's adsorption energy on the full layer, in eV", "methods_and_checks": ["Plane-wave PAW DFT on slabs in the DFT code. Learned potentials proposed the structures, r²SCAN+rVV10 converged them, and any other method is a single point on those. Energies have no zero-point terms. Each member has the fastest of its searched reactions, by transition-state theory at 250 °C and 10 Pa, so the sort can change along the series. A product can fall back until its by-product leaves, or until a further step uses it up, which is assumed to take a second. An H atom that splits off an arriving molecule on a metal is assumed not to return. The layer is one packing in a small periodic cell, on an ideal slab, and a missing molecule repeats in every cell. A real layer has a range of gaps, and boundaries and dirt, and can spread aside to make room. A co-reactant can also change it, as by hydrolysing a silane's remaining ligands. So these numbers don't say whether a real film grows. No barrier in a layer has been checked against a measurement. Forty cases on layers were searched again, from another seed and with twice the effort. In r²SCAN+rVV10, 76 bound states moved by 0.06 eV on average (5% of the binding), and three were lower by 0.2 to 0.9 eV. 126 reactions' tops moved by 0.15 eV (13% of their mean distance from the gas's level): 12 were lower by 0.2 to 1.3 eV, and 14 higher by 0.2 to 1.0. So the fastest rate at 250 °C moved over a hundredfold on 17 of 75 faces. Both searches share their potentials and their rules for sites, and can miss the same path. These are calculated steps on ideal slabs, and no forecast of whether or where a film grows, even where the methods agree. A rule that we built on such steps called 22 of 50 published cases of selective deposition rightly (44%), where always saying “no selectivity” gets 25."], "members": [{"member": "amorphous SiO₂ with 4.1 OH per nm²", "r²SCAN+rVV10": -0.64, "rev-vdW-DF2": -0.51, "optB88-vdW": -0.73, "HSE06-D3(BJ)": -0.69}, {"member": "amorphous Si₃N₄ with 4.3 NH₂ and 4.3 NH per nm²", "r²SCAN+rVV10": -0.73, "rev-vdW-DF2": -0.52, "optB88-vdW": -0.78, "HSE06-D3(BJ)": -0.64}, {"member": "bare Cu(111)", "note": "It binds more strongly beyond a barrier to its entry. It's held by a transfer of charge, with no bond, and so this depends on its coverage.", "r²SCAN+rVV10": -0.75, "rev-vdW-DF2": -0.62, "optB88-vdW": -0.76}, {"member": "bare Ru(0001)", "r²SCAN+rVV10": -3.82, "rev-vdW-DF2": -3.28, "optB88-vdW": -3.67}]}, {"quantity": "the energy of the fastest reaction's top on the full layer, from the reactants, in eV", "methods_and_checks": ["Plane-wave PAW DFT on slabs in the DFT code. Learned potentials proposed the structures, r²SCAN+rVV10 converged them, and any other method is a single point on those. Energies have no zero-point terms. Each member has the fastest of its searched reactions, by transition-state theory at 250 °C and 10 Pa, so the sort can change along the series. A product can fall back until its by-product leaves, or until a further step uses it up, which is assumed to take a second. An H atom that splits off an arriving molecule on a metal is assumed not to return. The layer is one packing in a small periodic cell, on an ideal slab, and a missing molecule repeats in every cell. A real layer has a range of gaps, and boundaries and dirt, and can spread aside to make room. A co-reactant can also change it, as by hydrolysing a silane's remaining ligands. So these numbers don't say whether a real film grows. No barrier in a layer has been checked against a measurement. Forty cases on layers were searched again, from another seed and with twice the effort. In r²SCAN+rVV10, 76 bound states moved by 0.06 eV on average (5% of the binding), and three were lower by 0.2 to 0.9 eV. 126 reactions' tops moved by 0.15 eV (13% of their mean distance from the gas's level): 12 were lower by 0.2 to 1.3 eV, and 14 higher by 0.2 to 1.0. So the fastest rate at 250 °C moved over a hundredfold on 17 of 75 faces. Both searches share their potentials and their rules for sites, and can miss the same path. These are calculated steps on ideal slabs, and no forecast of whether or where a film grows, even where the methods agree. A rule that we built on such steps called 22 of 50 published cases of selective deposition rightly (44%), where always saying “no selectivity” gets 25."], "members": [{"member": "amorphous SiO₂ with 4.1 OH per nm²", "note": "[C₆H₄N₃]* + RuO₄ → [C₆H₄N₃]O₂RuO₂*, where the inhibitor's group is in square brackets.", "r²SCAN+rVV10": 0.09, "rev-vdW-DF2": 0.12, "optB88-vdW": 0.03, "HSE06-D3(BJ)": 0.0}, {"member": "amorphous Si₃N₄ with 4.3 NH₂ and 4.3 NH per nm²", "note": "[C₆H₃N₃]H* + RuO₄ → [C₆H₃N₃]ORuO₂(OH)*, where the inhibitor's group is in square brackets.", "r²SCAN+rVV10": 0.29, "rev-vdW-DF2": 0.42, "optB88-vdW": 0.2, "HSE06-D3(BJ)": 0.22}, {"member": "bare Cu(111)", "note": "[C₆H₃N₃]H* + RuO₄ → [C₆H₃N₃]ORuO₂(OH)*, where the inhibitor's group is in square brackets. Its top is a constrained structure, and no saddle.", "r²SCAN+rVV10": 0.08, "rev-vdW-DF2": 0.18, "optB88-vdW": 0.12}, {"member": "bare Ru(0001)", "note": "RuO₄ → its products* (Ru–O parted). It's taken to have no barrier, which DFT didn't test."}]}, {"quantity": "the whole precursor's adsorption energy on the layer with one molecule missing, in eV", "methods_and_checks": ["Plane-wave PAW DFT on slabs in the DFT code. Learned potentials proposed the structures, r²SCAN+rVV10 converged them, and any other method is a single point on those. Energies have no zero-point terms. Each member has the fastest of its searched reactions, by transition-state theory at 250 °C and 10 Pa, so the sort can change along the series. A product can fall back until its by-product leaves, or until a further step uses it up, which is assumed to take a second. An H atom that splits off an arriving molecule on a metal is assumed not to return. The layer is one packing in a small periodic cell, on an ideal slab, and a missing molecule repeats in every cell. A real layer has a range of gaps, and boundaries and dirt, and can spread aside to make room. A co-reactant can also change it, as by hydrolysing a silane's remaining ligands. So these numbers don't say whether a real film grows. No barrier in a layer has been checked against a measurement. Forty cases on layers were searched again, from another seed and with twice the effort. In r²SCAN+rVV10, 76 bound states moved by 0.06 eV on average (5% of the binding), and three were lower by 0.2 to 0.9 eV. 126 reactions' tops moved by 0.15 eV (13% of their mean distance from the gas's level): 12 were lower by 0.2 to 1.3 eV, and 14 higher by 0.2 to 1.0. So the fastest rate at 250 °C moved over a hundredfold on 17 of 75 faces. Both searches share their potentials and their rules for sites, and can miss the same path. These are calculated steps on ideal slabs, and no forecast of whether or where a film grows, even where the methods agree. A rule that we built on such steps called 22 of 50 published cases of selective deposition rightly (44%), where always saying “no selectivity” gets 25."], "members": [{"member": "amorphous SiO₂ with 4.1 OH per nm²", "r²SCAN+rVV10": -0.49, "rev-vdW-DF2": -0.39, "optB88-vdW": -0.57, "HSE06-D3(BJ)": -0.54}, {"member": "amorphous Si₃N₄ with 4.3 NH₂ and 4.3 NH per nm²", "r²SCAN+rVV10": -0.7, "rev-vdW-DF2": -0.57, "optB88-vdW": -0.81, "HSE06-D3(BJ)": -0.68}, {"member": "bare Cu(111)", "note": "It binds more strongly beyond a barrier to its entry. It's held by a transfer of charge, with no bond, and so this depends on its coverage.", "r²SCAN+rVV10": -0.77, "rev-vdW-DF2": -0.53, "optB88-vdW": -0.67}, {"member": "bare Ru(0001)", "r²SCAN+rVV10": -4.45, "rev-vdW-DF2": -3.89, "optB88-vdW": -4.0}]}, {"quantity": "the energy of the fastest reaction's top on the layer with one molecule missing, from the reactants, in eV", "methods_and_checks": ["Plane-wave PAW DFT on slabs in the DFT code. Learned potentials proposed the structures, r²SCAN+rVV10 converged them, and any other method is a single point on those. Energies have no zero-point terms. Each member has the fastest of its searched reactions, by transition-state theory at 250 °C and 10 Pa, so the sort can change along the series. A product can fall back until its by-product leaves, or until a further step uses it up, which is assumed to take a second. An H atom that splits off an arriving molecule on a metal is assumed not to return. The layer is one packing in a small periodic cell, on an ideal slab, and a missing molecule repeats in every cell. A real layer has a range of gaps, and boundaries and dirt, and can spread aside to make room. A co-reactant can also change it, as by hydrolysing a silane's remaining ligands. So these numbers don't say whether a real film grows. No barrier in a layer has been checked against a measurement. Forty cases on layers were searched again, from another seed and with twice the effort. In r²SCAN+rVV10, 76 bound states moved by 0.06 eV on average (5% of the binding), and three were lower by 0.2 to 0.9 eV. 126 reactions' tops moved by 0.15 eV (13% of their mean distance from the gas's level): 12 were lower by 0.2 to 1.3 eV, and 14 higher by 0.2 to 1.0. So the fastest rate at 250 °C moved over a hundredfold on 17 of 75 faces. Both searches share their potentials and their rules for sites, and can miss the same path. These are calculated steps on ideal slabs, and no forecast of whether or where a film grows, even where the methods agree. A rule that we built on such steps called 22 of 50 published cases of selective deposition rightly (44%), where always saying “no selectivity” gets 25."], "members": [{"member": "amorphous SiO₂ with 4.1 OH per nm²", "note": "[C₆H₄N₃]* + RuO₄ → [C₆H₄N₃]O₂RuO₂*, where the inhibitor's group is in square brackets.", "r²SCAN+rVV10": 0.28, "rev-vdW-DF2": 0.27, "optB88-vdW": 0.2, "HSE06-D3(BJ)": 0.18}, {"member": "amorphous Si₃N₄ with 4.3 NH₂ and 4.3 NH per nm²", "note": "[C₆H₃N₃]H* + RuO₄ → [C₆H₃N₃]ORuO₂(OH)*, where the inhibitor's group is in square brackets.", "r²SCAN+rVV10": 0.38, "rev-vdW-DF2": 0.42, "optB88-vdW": 0.33, "HSE06-D3(BJ)": 0.33}, {"member": "bare Cu(111)", "note": "RuO₄ → RuO₄*, between the inhibitors. Its top is a constrained structure, and no saddle. Somewhere on its path inhibitors have moved across the face, with no barrier calculated for that.", "r²SCAN+rVV10": -0.54, "rev-vdW-DF2": -0.24, "optB88-vdW": -0.45}, {"member": "bare Ru(0001)", "note": "RuO₄ → its products* (Ru–O parted). It's taken to have no barrier, which DFT didn't test."}]}]}